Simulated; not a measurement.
{"property": "local vibrational modes of a defect", "host": "α-Al₂O₃", "formula": "Al2O3", "defect": "C on a site of O", "symbol": "C_O", "charge": "-1", "space_group_of_the_host": "R-3c", "series": ["Local modes of an atom on a site of O in α-Al₂O₃", "Local modes of C_O in α-Al₂O₃, by charge", "Local modes of C_O(-1) across hosts"], "method": "Every value is calculated by DFT, and not measured, in the plane-wave PAW program VASP 6.6.1, and is in the meta-GGA r²SCAN unless it's under another method's name. The cell has 80 sites, on the lattice of r²SCAN in our DFT code, with one mean-value k-point, a cutoff of 500 eV and the PAW files Al, C_GW_new and O_GW_new. Its charge has a uniform background, and its forces no correction for that. Each run began with a rough one in PBEsol, from neutral atoms, whose mismatch in charge can set off a BRMIX warning there. The form and spin that it starts from were the lowest at this charge in HSE06, in a search of many sites, shapes and spins in our DFT code, on an earlier build, in which this charge is stable for some Fermi levels. That leaves out states whose carrier spreads into the host's bands. Such a search misses a lower form in about 4% of cases. r²SCAN relaxed that start, and moved the light atom (C#1) by ±0.02 Å along three axes. The other force constants began as the perfect supercell's in r²SCAN, with guessed springs for new bonds. Those that a local mode needs were then calculated, by further moves along it, until at least 95% of it lay along calculated moves. That analysis is by our own code. To compare methods, the screened hybrid HSE06 and the GGAs PBEsol and RPBE were each set to relax the defect in that cell, and to move it there along the highest of those modes, up to three (only the highest of a degenerate set), allowing for a small change in their shape. All keep that one lattice. Each method's own would change its values. There is no dispersion term, spin–orbit coupling, temperature or zero-point expansion of the lattice.", "lab_check": "For modes of heavier atoms, r²SCAN passed a check against 45 measured lines in semiconductors, with none in an oxide. It found no mode for one. Its harmonic values of the rest were 2.0% off on average and 9% at worst, and its changes between defects in one host were 8% off, with the right sign in 269 of the 270 that were over 3%. HSE06 was about 2% off, and PBEsol and RPBE 3 to 4% too low. Over both H and heavier atoms, 45 isotope shifts were 4.6% off. Most of the measured lines were read in abstracts, reviews and tables, and no mode in a gap of the host's bands was among them.", "known_error": "In 95 defects in oxides, nitrides and other crystals with wide gaps, a cell of about twice this size changed local modes by 0.5% on average and 2.6% at most, but for one that relaxed otherwise. A 2×2×2 k-mesh changed those of about 120 defects by 0.2% on average and 3% at most. Harder PAW files at 950 eV changed 115 defects' modes by 0.5% on average and 7% at most. Moving every atom changed three defects' by at most 0.2%. A mode near a band's edge can count as local in one cell and not in another, and one can be missed if it's weakly localised, above all in a gap, or if it lies mostly on a displaced neighbour. Under 1,000 cm⁻¹ HSE06's values, which come from its forces, are now and then rough. ", "definitions": "A local mode here lies outside the perfect crystal's phonon bands (over 1% above their top, or in a gap and 2.5% clear of them), and has at least 30% of its kinetic energy on the light atoms and their neighbours. The defect's other atoms may have modes of their own, which are given apart, and only where they were calculated and lie over 2% above the bands. The point group is that of the atoms within about 3 Å of the defect, to 0.05 Å. Modes that it makes degenerate are given as one, at their mean, since the cell's shape and its k-points can split them, and can lower the point group too. Wavenumbers are harmonic unless they're called anharmonic, and are for each element's commonest isotope. Whether a mode shows in infrared absorption or Raman scattering isn't calculated. A light atom's force constants and own wavenumbers are with every other atom held, along its three principal axes, and aren't lines of a spectrum. Its quartiles are those of the wavenumbers among which its kinetic energy along that axis is shared once all atoms move. Inside the host's bands these are rough, since they rest mostly on the perfect crystal's force constants, and are no sharp lines. A small v is a vacancy.", "structure_in_r²SCAN": {"shape": "One C lies on a 4-fold site of O, with 4 Al at 1.88 to 1.96 Å.", "point_group": "C2", "atoms_Å": {"C#1": "0.000 0.000 0.000", "Al#2": "0.733 -1.501 -0.863", "Al#3": "-1.667 -0.115 0.861", "Al#4": "0.809 1.229 -1.298", "Al#5": "0.660 1.314 1.299"}, "largest_force_left_eV/Å": 0.007}, "electrons_in_r²SCAN": {"net_spin_μB": 1, "moments_in_the_atoms'_spheres_μB": {"C#1": 0.42}, "least_gap_within_one_spin_at_the_k_point_eV": 2.27, "energies_of_other_net_spins_above_it_unrelaxed_eV": {"3 μB": 6.18}}, "top_of_the_host's_phonon_bands_in_r²SCAN": "877 cm⁻¹, from the force constants of a perfect cell of 190 sites. Those lack the long-range field of the longest longitudinal optical waves, which may lie higher, or in a gap. Without that field a gap among the optical bands can also close, and a mode in it then isn't listed.", "local_modes": [{"r²SCAN_wavenumber_cm⁻¹": 983, "degeneracy": 1, "lies": "12% above the host's phonon bands", "shares_of_its_kinetic_energy": {"C#1": 0.78, "Al#2": 0.06, "Al#3": 0.06}, "moves_for_a_longest_of_1": {"C#1": "0.65 -0.37 -0.67", "Al#2": "-0.08 0.15 0.09", "Al#3": "-0.17 0.00 0.09", "Al#4": "-0.03 -0.03 0.05", "Al#5": "0.01 0.04 0.05"}, "changes_of_bonds_with_those_moves": {"C#1–Al#3": 1.05, "C#1–Al#2": -1.04, "C#1–Al#5": 0.53, "C#1–Al#4": -0.54}, "direction_of_C#1's_move": "48° from the c axis", "isotopes_in_r²SCAN": [{"change": "¹³C in place of ¹²C at C#1", "wavenumber_cm⁻¹": 954, "shift_cm⁻¹": -29.6}], "by_method_cm⁻¹": {"r²SCAN": 983, "HSE06": 978, "PBEsol": 969, "RPBE": 984}, "methods'_range_as_%_of_their_mean": 1.5}, {"r²SCAN_wavenumber_cm⁻¹": 888, "degeneracy": 1, "lies": "1% above the host's phonon bands, but so near them that the longest longitudinal optical waves, which the cell lacks, may reach it", "shares_of_its_kinetic_energy": {"C#1": 0.59, "Al#2": 0.05, "Al#3": 0.05}, "moves_for_a_longest_of_1": {"C#1": "-0.50 -0.87 0.00", "Al#2": "-0.05 0.18 0.07", "Al#3": "0.18 0.04 -0.07", "Al#4": "0.06 0.09 -0.04", "Al#5": "0.05 0.09 0.04"}, "changes_of_bonds_with_those_moves": {"C#1–Al#3": -0.69, "C#1–Al#2": -0.69, "C#1–Al#5": 0.86, "C#1–Al#4": 0.85}, "direction_of_C#1's_move": "90° from the c axis", "isotopes_in_r²SCAN": [{"change": "¹³C in place of ¹²C at C#1", "no_value": "It then mixes with other modes, or no longer counts as local."}], "by_method_cm⁻¹": {"r²SCAN": 888, "HSE06": 885, "PBEsol": 870, "RPBE": 882}, "methods'_range_as_%_of_their_mean": 2.0}], "light_atoms_in_r²SCAN": [{"atom": "C#1", "neighbours_Å": {"Al#3": 1.88, "Al#2": 1.881, "Al#5": 1.962, "Al#4": 1.962}, "principal_axes": [{"axis": "0.64 -0.37 -0.67", "force_constant_eV/Å²": 35.7, "own_wavenumber_cm⁻¹": 899, "quartiles_cm⁻¹": [980, 980, 980]}, {"axis": "-0.50 -0.87 0.00", "force_constant_eV/Å²": 27.4, "own_wavenumber_cm⁻¹": 789, "quartiles_cm⁻¹": [740, 890, 890]}, {"axis": "0.58 -0.34 0.74", "force_constant_eV/Å²": 13.9, "own_wavenumber_cm⁻¹": 561, "quartiles_cm⁻¹": [430, 560, 680]}]}], "bonds_by_method_Å": {"mean from C#1 to Al#3 and Al#2": {"r²SCAN": 1.88, "HSE06": 1.881, "PBEsol": 1.879, "RPBE": 1.875}}, "host_crystal": {"primitive_cell_Å": ["-4.7596 0.0000 0.0000", "2.3798 -4.1219 0.0000", "-2.3798 1.3740 4.3321"], "supercell_matrices": {"80 sites": [[-2, -2, 0], [-2, 0, 0], [0, 0, -2]]}}, "run_times": ["r²SCAN relaxation, force constants and local modes, in VASP, in the small cell (80 atoms): 1,467 s on 16 vCPUs (AMD EPYC).", "HSE06 relaxation and displacements, in VASP, in the small cell (80 atoms): 1,351 s on 32 vCPUs (Intel Xeon).", "PBEsol relaxation and displacements, in VASP, in the small cell (80 atoms): 348 s on 16 vCPUs (Intel Xeon).", "RPBE relaxation and displacements, in VASP, in the small cell (80 atoms): 317 s on 16 vCPUs (AMD EPYC).", "r²SCAN single point at another spin, in VASP, in the small cell (80 atoms): 126 s on 16 vCPUs (AMD EPYC)."]}